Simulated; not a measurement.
{"series": "Paramagnetic pairs with Te on a site of P in zinc-blende GaP, at the charge 0", "what_changes": "its partner (a small v is a vacancy)", "about": "These values are gathered from the members' own records, and the series may have further members that aren't given here. A pair of members is compared in the methods that have both. The methods disagree on it if two put it in opposite orders, each by more than any stated margin, and it's otherwise too close to tell if one is within that margin. Signs are counted likewise. A percentage is null where the mean size is within the margin. Agreement between methods doesn't show that they're right.", "quantities": [{"quantity": "the principal hyperfine coupling of ⁶⁹Ga, for the shell and along the axis where it's largest in HSE06, in MHz", "methods_and_checks": ["These are calculated by DFT in VASP, in HSE06, a dielectric-dependent PBE0, r²SCAN and PBEsol, all at HSE06's static structure, with no spin–orbit coupling. Even in the hybrids, a small isotropic part can be off by tens of per cent or more for that reason, as each record's tests on radicals show. Each cell has one k-point. For the same spin density a coupling goes as 1/S. Against measured couplings, HSE06's median error in size was 7% for nuclei other than transition-metal guests' own, which passed our check, and 39% for those, which missed it: d³ and d⁵ ions were too small, and the d⁷ and d⁸ ions of Co, Ni and Cu too large."], "members": [{"member": "N_P, S = 1/2", "note": "never the lowest charge; its spin is spread widely. In PBEsol this coupling differs between the one k-point and a mesh by 16% of the larger.", "HSE06": 1279.0, "DD-PBE0": 1186.0, "r²SCAN": 1216.0, "PBEsol": 994.0}, {"member": "v_Ga, S = 1", "note": "another state is close"}]}, {"quantity": "the principal hyperfine coupling of ³¹P, for the shell and along the axis where it's largest in HSE06, in MHz", "methods_and_checks": ["These are calculated by DFT in VASP, in HSE06, a dielectric-dependent PBE0, r²SCAN and PBEsol, all at HSE06's static structure, with no spin–orbit coupling. Even in the hybrids, a small isotropic part can be off by tens of per cent or more for that reason, as each record's tests on radicals show. Each cell has one k-point. For the same spin density a coupling goes as 1/S. Against measured couplings, HSE06's median error in size was 7% for nuclei other than transition-metal guests' own, which passed our check, and 39% for those, which missed it: d³ and d⁵ ions were too small, and the d⁷ and d⁸ ions of Co, Ni and Cu too large."], "members": [{"member": "N_P, S = 1/2", "note": "never the lowest charge; its spin is spread widely. In PBEsol this coupling differs between the one k-point and a mesh by 24% of the larger.", "HSE06": 184.0, "DD-PBE0": 173.0, "r²SCAN": 175.0, "PBEsol": 151.0}, {"member": "v_Ga, S = 1", "note": "another state is close"}]}]}